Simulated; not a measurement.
{"series": "Thermal ALD from MoO2(acac)2 and O2 and then H2", "what_changes": "the film or its face", "about": "These values are gathered from the members' own records, and the series may have further members that aren't given here. A pair of members is compared in the methods that have both. The methods disagree on it if two put it in opposite orders, each by more than any stated margin, and it's otherwise too close to tell if one is within that margin. Signs are counted likewise. A percentage is null where the mean size is within the margin. Agreement between methods doesn't show that they're right.", "quantities": [{"quantity": "the lowest temperature at which the film grows, limited or not, in K", "methods_and_checks": ["Our own mean-field simulations of thermal ALD on one face of the film, every 25 °C from 50 to 650 °C, with rate constants from plane-wave DFT: rev-vdW-DF2's structures and vibrations, and each functional's single points. Doses are 10 Pa of the precursor for 2 s and 100 Pa of each co-reactant for 10 s. optB88-vdW is close kin to rev-vdW-DF2, and RPBE has no dispersion, which can give a molecule a false barrier to landing. The model has only the film's own surface and buries free carbon only where a quantity says so, so it can miss the decomposition that ends a real window. It assumes that by-products never return, so that an uphill cycle can run, that a dose of Si or B limits itself, and that just one layer of a compound film can react in a cycle, and mixes freely. It also assumes that H and a co-reactant's own species don't crowd the precursor's, though in DFT's layers they do. Many windows rest on that, so a note gives rev-vdW-DF2's value with shared crowding where it differs. Each cycle has its own list of steps, whose choice can change a carbon-bearing precursor's growth hundreds of times, and decide whether there is any. A full layer can jam, since a step's products need their whole size in it, which can give a false lack of growth. Growth can be very sensitive to those sizes: making one residue 7% smaller cut one cycle's a hundredfold, and giving fragments that differ only in H their own sizes, in place of one, moved some onsets by over 200 K, in several functionals alike. Growth counts as the film's where it's near its composition, the precursor doesn't go on depositing with its residues, and no one foreign solid stays favoured, with over one atom a nm² of its foreign elements on the face, through all the doses (in unlimited growth, the precursor's) of the last cycle, or of most of the last ones where they swing. One usually is after some dose, so a real film may be impure. Growth doesn't count as self-limited where a longer dose of the precursor, or of a co-reactant with Al or Zn, was found to raise the deposit steeply, to several layers. All four functionals put every checked deposition from a halide, a carbonyl or RuO4 too far uphill, by about half of its enthalpy's mean size, so a lack of growth, or etching, may be false even where they agree. This model missed our pass mark against published processes (70% of each outcome right, and temperatures within 50 K, better than guessing their median and 75% in order). So did an earlier version, whose cases guided its changes. It ran at its own doses, on flat faces, and is fitted to no case, but wasn't built blind to any. Growth counted, self-limited or not, at any temperature that the paper tried, unless one foreign solid stayed favoured. The figures are rev-vdW-DF2's. Its new cases are too few for a pass. Of 6 processes that grew the metal, it grew it in 3, but all of those are just old cases with one more dose. In 6 that grew an oxide or a nitride, it grew no metal, but nothing else either. For 7 precursors, its temperatures of decomposition were a mean 219 K from the published ones (42% of the absolute temperature; +162 K with its sign), or 120 K (23%; +40 K) if their carbon can become graphite, against 85 K for guessing their median. Many of the published ones are only upper bounds, and one is disputed. On the old cases, which are no test of the changes, it grew the metal in 19 of the 24 that did (RPBE in 4, and rev-vdW-DF2 in 2 if every adsorbate crowds every other), and wrongly in 3 of the 11 that didn't. It was off by 78 K (16%; +58 K) in 18 lowest reported temperatures of growth, against 47 K for guessing, and by 267 K (50%; +255 K) in 8 of decomposition, or 126 K (24%; +37 K) with graphite, against 86 K. Temperatures outside 50 to 650 °C count as those ends, and without graphite 9 of the 15 precursors didn't decompose below 650 °C. Most of the processes that grew the metal burn the ligands of Ru, Rh or Ir, and none confirms the model's growth from a chloride, or of a silicide or an aluminide. The model also missed our pass mark on published processes for Co, Cu, Ni, Pt, W and four nitrides, with no silicide or aluminide among them. They were listed beforehand, but the model was then changed after runs on closely related cycles, and a few weren't calculated. In rev-vdW-DF2 it grew the metal in 13 of 15 that did (7 if every adsorbate crowds every other, and 4 in RPBE), though two of those were only a Cu precursor's own decomposition. The count stayed at 13 until more of nitrogen's steps were added, which made it 14, but that came after these results had been seen, so the gain is no test. It grew the metal in just 2 of 12 more that had been set aside as poorer tests. It grew a conducting nitride in 2 of 10 that did, and only from 450 °C. Of 28 that gave an oxide, another nitride or nothing, it wrongly grew the conductor in 11 (4 with that crowding), and nothing in 14. With O₂ or O₃ as the only co-reactant, all 12 processes of Co, Cu, Ni and W really gave oxides, but it gave the metal in 7. It was off by a mean 122 K (23% of the absolute temperature; +89 K with its sign) in 11 lowest reported temperatures of growth, most of all on the nitrides, against 79 K for guessing their median. In 11 temperatures of decomposition, many only bounds and none on Cu or Ni, it was off by 264 K (51%; +264 K), or 135 K (26%; +84 K) with graphite, against 66 K. Those figures count as 650 °C the 2 that didn't grow below that, and the 7 that didn't decompose (1 with graphite)."], "members": [{"member": "Mo(110)", "note": "None up to 923 K in r²SCAN+rVV10 and RPBE. With shared crowding, none. At 600 °C rev-vdW-DF2 favours solid MoO2 after O2, by 1.35 eV an atom. The model keeps such atoms on top, for another dose to remove, so a real film may be less pure, or that solid. The precursor's carbon has no sink in the model's main runs, so any that stays shuts the face, and limits the growth by assumption. A lack of deposition by the precursor alone, or a window's upper end, is therefore no sign that it's stable. In the other limit, if its carbon can also become graphite with no barrier, which may be too easy, the precursor alone first goes on depositing at 625 °C in rev-vdW-DF2. Only bare C atoms and chains become graphite, so any other fragments can jam the face, and delay that by over 100 K. Near or below the simulated amounts of O*, DFT's layers rebuild the face or react, so their saturation is unsure, and a real face may go on reacting.", "rev-vdW-DF2": 873.0, "optB88-vdW": 873.0}, {"member": "Mo(111)", "note": "With shared crowding, 923 K. The cycles already deposit from 748 K in RPBE (solid Mo2C), and only the favouring of that solid keeps this from counting. How much of it would form wasn't calculated. At 400 °C rev-vdW-DF2 favours solid C after MoO2(acac)2, by 0.56 eV an atom; and C after O2, by 3.16 eV an atom. The model keeps such atoms on top, for another dose to remove, so a real film may be less pure, or that solid. As the precursor lands, a ligand already lets go of much of its hold on the metal, so its binding includes that, and its first barriers aren't those of the whole molecule. Whether a search finds such a form is partly chance, and can make similar precursors' binding differ by over 2 eV. The precursor's carbon has no sink in the model's main runs, so any that stays shuts the face, and limits the growth by assumption. A lack of deposition by the precursor alone, or a window's upper end, is therefore no sign that it's stable. In the other limit, if its carbon can also become graphite with no barrier, which may be too easy, the precursor alone first goes on depositing at 475 °C in rev-vdW-DF2. Only bare C atoms and chains become graphite, so any other fragments can jam the face, and delay that by over 100 K. MoO2 or MoO3 leaves as fast as its vapour pressure in the model allows at 650 °C in rev-vdW-DF2; 325 to 350 and 625 to 650 °C in RPBE. That rate is an upper bound, and the pressure can be several powers of ten off, so any etching, onset or end of growth there is unsure. At 400 °C in r²SCAN+rVV10 the cycles don't settle, but swing, and their mean is given. Such swings need the model's uniform layer, and may not be real. Up to 400 °C the film is etched as MoO3 in only some functionals (325 to 400 °C in RPBE), so that may be their error. At 325 °C that gas's vapour pressure is about 1e-17 Pa in rev-vdW-DF2, 1e-21 Pa in r²SCAN+rVV10, 1e-19 Pa in optB88-vdW and 1e-6 Pa in RPBE. In rev-vdW-DF2 at 175 to 500 and 650 °C the cycles leave over 1.5 units of adsorbed oxide on each nm². Its crowding is from DFT's layers, which from 5 or 6 units a nm² are two storeys of linked oxide, so a real face may go on oxidising. Those curves are unsure among O*, and any oxyhalides keep their footprints. Near or below the simulated amounts of O*, DFT's layers rebuild the face or react, so their saturation is unsure, and a real face may go on reacting.", "rev-vdW-DF2": 673.0, "r²SCAN+rVV10": 698.0, "optB88-vdW": 698.0, "RPBE": 798.0}, {"member": "Mo(321)", "note": "None up to 923 K in optB88-vdW and RPBE. With shared crowding, none. At 650 °C rev-vdW-DF2 favours solid C after MoO2(acac)2, by 0.53 eV an atom; and MoO2 after O2, by 1.31 eV an atom. The model keeps such atoms on top, for another dose to remove, so a real film may be less pure, or that solid. In the model all sites are alike, and each fragment and top has the best place that was found, so on this face every site can act as the step's edge, and the terraces have no paths of their own. As the precursor lands, a ligand already lets go of much of its hold on the metal, so its binding includes that, and its first barriers aren't those of the whole molecule. Whether a search finds such a form is partly chance, and can make similar precursors' binding differ by over 2 eV. The precursor's carbon has no sink in the model's main runs, so any that stays shuts the face, and limits the growth by assumption. A lack of deposition by the precursor alone, or a window's upper end, is therefore no sign that it's stable. In the other limit, if its carbon can also become graphite with no barrier, which may be too easy, the precursor alone first goes on depositing at 500 °C in rev-vdW-DF2. Only bare C atoms and chains become graphite, so any other fragments can jam the face, and delay that by over 100 K. Near or below the simulated amounts of C* and O*, DFT's layers rebuild the face or react, so their saturation is unsure, and a real face may go on reacting.", "rev-vdW-DF2": 923.0, "r²SCAN+rVV10": 923.0}], "agreement": {"margin": 25.0, "all methods but RPBE": {"on_each_member's_sign": {"agree": 3, "disagree": 0}, "on_each_pair's_order": {"agree": 2, "disagree": 0}}, "all methods": {"on_each_member's_sign": {"agree": 3, "disagree": 0}, "on_each_pair's_order": {"agree": 2, "disagree": 0}}, "optB88-vdW against rev-vdW-DF2": {"on_each_member's_sign": {"agree": 2, "disagree": 0}, "on_each_pair's_order": {"agree": 1, "disagree": 0}, "mean_difference": 12.5, "mean_absolute_difference_as_percent_of_the_mean_size": 1.6, "mean_absolute_difference_in_changes_between_members_as_percent_of_their_mean_size": 12.5}, "r²SCAN+rVV10 against rev-vdW-DF2": {"on_each_member's_sign": {"agree": 2, "disagree": 0}, "on_each_pair's_order": {"agree": 1, "disagree": 0}, "mean_difference": 12.5, "mean_absolute_difference_as_percent_of_the_mean_size": 1.6, "mean_absolute_difference_in_changes_between_members_as_percent_of_their_mean_size": 10.0}}}, {"quantity": "the lowest temperature at which one dose of the precursor by itself leaves a C atom a nm² in broken ligands, in K", "methods_and_checks": ["Our own mean-field simulations of thermal ALD on one face of the film, every 25 °C from 50 to 650 °C, with rate constants from plane-wave DFT: rev-vdW-DF2's structures and vibrations, and each functional's single points. Doses are 10 Pa of the precursor for 2 s and 100 Pa of each co-reactant for 10 s. optB88-vdW is close kin to rev-vdW-DF2, and RPBE has no dispersion, which can give a molecule a false barrier to landing. The model has only the film's own surface and buries free carbon only where a quantity says so, so it can miss the decomposition that ends a real window. It assumes that by-products never return, so that an uphill cycle can run, that a dose of Si or B limits itself, and that just one layer of a compound film can react in a cycle, and mixes freely. It also assumes that H and a co-reactant's own species don't crowd the precursor's, though in DFT's layers they do. Many windows rest on that, so a note gives rev-vdW-DF2's value with shared crowding where it differs. Each cycle has its own list of steps, whose choice can change a carbon-bearing precursor's growth hundreds of times, and decide whether there is any. A full layer can jam, since a step's products need their whole size in it, which can give a false lack of growth. Growth can be very sensitive to those sizes: making one residue 7% smaller cut one cycle's a hundredfold, and giving fragments that differ only in H their own sizes, in place of one, moved some onsets by over 200 K, in several functionals alike. Growth counts as the film's where it's near its composition, the precursor doesn't go on depositing with its residues, and no one foreign solid stays favoured, with over one atom a nm² of its foreign elements on the face, through all the doses (in unlimited growth, the precursor's) of the last cycle, or of most of the last ones where they swing. One usually is after some dose, so a real film may be impure. Growth doesn't count as self-limited where a longer dose of the precursor, or of a co-reactant with Al or Zn, was found to raise the deposit steeply, to several layers. All four functionals put every checked deposition from a halide, a carbonyl or RuO4 too far uphill, by about half of its enthalpy's mean size, so a lack of growth, or etching, may be false even where they agree. This model missed our pass mark against published processes (70% of each outcome right, and temperatures within 50 K, better than guessing their median and 75% in order). So did an earlier version, whose cases guided its changes. It ran at its own doses, on flat faces, and is fitted to no case, but wasn't built blind to any. Growth counted, self-limited or not, at any temperature that the paper tried, unless one foreign solid stayed favoured. The figures are rev-vdW-DF2's. Its new cases are too few for a pass. Of 6 processes that grew the metal, it grew it in 3, but all of those are just old cases with one more dose. In 6 that grew an oxide or a nitride, it grew no metal, but nothing else either. For 7 precursors, its temperatures of decomposition were a mean 219 K from the published ones (42% of the absolute temperature; +162 K with its sign), or 120 K (23%; +40 K) if their carbon can become graphite, against 85 K for guessing their median. Many of the published ones are only upper bounds, and one is disputed. On the old cases, which are no test of the changes, it grew the metal in 19 of the 24 that did (RPBE in 4, and rev-vdW-DF2 in 2 if every adsorbate crowds every other), and wrongly in 3 of the 11 that didn't. It was off by 78 K (16%; +58 K) in 18 lowest reported temperatures of growth, against 47 K for guessing, and by 267 K (50%; +255 K) in 8 of decomposition, or 126 K (24%; +37 K) with graphite, against 86 K. Temperatures outside 50 to 650 °C count as those ends, and without graphite 9 of the 15 precursors didn't decompose below 650 °C. Most of the processes that grew the metal burn the ligands of Ru, Rh or Ir, and none confirms the model's growth from a chloride, or of a silicide or an aluminide. The model also missed our pass mark on published processes for Co, Cu, Ni, Pt, W and four nitrides, with no silicide or aluminide among them. They were listed beforehand, but the model was then changed after runs on closely related cycles, and a few weren't calculated. In rev-vdW-DF2 it grew the metal in 13 of 15 that did (7 if every adsorbate crowds every other, and 4 in RPBE), though two of those were only a Cu precursor's own decomposition. The count stayed at 13 until more of nitrogen's steps were added, which made it 14, but that came after these results had been seen, so the gain is no test. It grew the metal in just 2 of 12 more that had been set aside as poorer tests. It grew a conducting nitride in 2 of 10 that did, and only from 450 °C. Of 28 that gave an oxide, another nitride or nothing, it wrongly grew the conductor in 11 (4 with that crowding), and nothing in 14. With O₂ or O₃ as the only co-reactant, all 12 processes of Co, Cu, Ni and W really gave oxides, but it gave the metal in 7. It was off by a mean 122 K (23% of the absolute temperature; +89 K with its sign) in 11 lowest reported temperatures of growth, most of all on the nitrides, against 79 K for guessing their median. In 11 temperatures of decomposition, many only bounds and none on Cu or Ni, it was off by 264 K (51%; +264 K), or 135 K (26%; +84 K) with graphite, against 66 K. Those figures count as 650 °C the 2 that didn't grow below that, and the 7 that didn't decompose (1 with graphite)."], "members": [{"member": "Mo(110)", "note": "Perhaps lower in rev-vdW-DF2, r²SCAN+rVV10, optB88-vdW and RPBE. The precursor's carbon has no sink in the model's main runs, so any that stays shuts the face, and limits the growth by assumption. A lack of deposition by the precursor alone, or a window's upper end, is therefore no sign that it's stable. In the other limit, if its carbon can also become graphite with no barrier, which may be too easy, the precursor alone first goes on depositing at 625 °C in rev-vdW-DF2. Only bare C atoms and chains become graphite, so any other fragments can jam the face, and delay that by over 100 K. Near or below the simulated amounts of O*, DFT's layers rebuild the face or react, so their saturation is unsure, and a real face may go on reacting.", "rev-vdW-DF2": 323.0, "r²SCAN+rVV10": 323.0, "optB88-vdW": 323.0, "RPBE": 323.0}, {"member": "Mo(111)", "note": "Perhaps lower in rev-vdW-DF2, r²SCAN+rVV10, optB88-vdW and RPBE. As the precursor lands, a ligand already lets go of much of its hold on the metal, so its binding includes that, and its first barriers aren't those of the whole molecule. Whether a search finds such a form is partly chance, and can make similar precursors' binding differ by over 2 eV. The precursor's carbon has no sink in the model's main runs, so any that stays shuts the face, and limits the growth by assumption. A lack of deposition by the precursor alone, or a window's upper end, is therefore no sign that it's stable. In the other limit, if its carbon can also become graphite with no barrier, which may be too easy, the precursor alone first goes on depositing at 475 °C in rev-vdW-DF2. Only bare C atoms and chains become graphite, so any other fragments can jam the face, and delay that by over 100 K. In rev-vdW-DF2 at 175 to 500 and 650 °C the cycles leave over 1.5 units of adsorbed oxide on each nm². Its crowding is from DFT's layers, which from 5 or 6 units a nm² are two storeys of linked oxide, so a real face may go on oxidising. Those curves are unsure among O*, and any oxyhalides keep their footprints. Near or below the simulated amounts of O*, DFT's layers rebuild the face or react, so their saturation is unsure, and a real face may go on reacting.", "rev-vdW-DF2": 323.0, "r²SCAN+rVV10": 323.0, "optB88-vdW": 323.0, "RPBE": 323.0}, {"member": "Mo(321)", "note": "Perhaps lower in rev-vdW-DF2, r²SCAN+rVV10, optB88-vdW and RPBE. In the model all sites are alike, and each fragment and top has the best place that was found, so on this face every site can act as the step's edge, and the terraces have no paths of their own. As the precursor lands, a ligand already lets go of much of its hold on the metal, so its binding includes that, and its first barriers aren't those of the whole molecule. Whether a search finds such a form is partly chance, and can make similar precursors' binding differ by over 2 eV. The precursor's carbon has no sink in the model's main runs, so any that stays shuts the face, and limits the growth by assumption. A lack of deposition by the precursor alone, or a window's upper end, is therefore no sign that it's stable. In the other limit, if its carbon can also become graphite with no barrier, which may be too easy, the precursor alone first goes on depositing at 500 °C in rev-vdW-DF2. Only bare C atoms and chains become graphite, so any other fragments can jam the face, and delay that by over 100 K. Near or below the simulated amounts of C* and O*, DFT's layers rebuild the face or react, so their saturation is unsure, and a real face may go on reacting.", "rev-vdW-DF2": 323.0, "r²SCAN+rVV10": 323.0, "optB88-vdW": 323.0, "RPBE": 323.0}], "agreement": {"margin": 25.0, "all methods but RPBE": {"on_each_member's_sign": {"agree": 3, "disagree": 0}, "on_each_pair's_order": {"agree": 0, "disagree": 0, "too_close_to_tell": 3}}, "all methods": {"on_each_member's_sign": {"agree": 3, "disagree": 0}, "on_each_pair's_order": {"agree": 0, "disagree": 0, "too_close_to_tell": 3}}, "r²SCAN+rVV10 against rev-vdW-DF2": {"on_each_member's_sign": {"agree": 3, "disagree": 0}, "on_each_pair's_order": {"agree": 0, "disagree": 0, "too_close_to_tell": 3}, "mean_difference": 0.0, "mean_absolute_difference_as_percent_of_the_mean_size": 0.0, "mean_absolute_difference_in_changes_between_members_as_percent_of_their_mean_size": null}, "optB88-vdW against rev-vdW-DF2": {"on_each_member's_sign": {"agree": 3, "disagree": 0}, "on_each_pair's_order": {"agree": 0, "disagree": 0, "too_close_to_tell": 3}, "mean_difference": 0.0, "mean_absolute_difference_as_percent_of_the_mean_size": 0.0, "mean_absolute_difference_in_changes_between_members_as_percent_of_their_mean_size": null}, "RPBE against rev-vdW-DF2": {"on_each_member's_sign": {"agree": 3, "disagree": 0}, "on_each_pair's_order": {"agree": 0, "disagree": 0, "too_close_to_tell": 3}, "mean_difference": 0.0, "mean_absolute_difference_as_percent_of_the_mean_size": 0.0, "mean_absolute_difference_in_changes_between_members_as_percent_of_their_mean_size": null}}}, {"quantity": "the lowest temperature at which the precursor by itself goes on depositing if its carbon can also become graphite with no barrier, in K", "methods_and_checks": ["Our own mean-field simulations of thermal ALD on one face of the film, every 25 °C from 50 to 650 °C, with rate constants from plane-wave DFT: rev-vdW-DF2's structures and vibrations, and each functional's single points. Doses are 10 Pa of the precursor for 2 s and 100 Pa of each co-reactant for 10 s. optB88-vdW is close kin to rev-vdW-DF2, and RPBE has no dispersion, which can give a molecule a false barrier to landing. The model has only the film's own surface and buries free carbon only where a quantity says so, so it can miss the decomposition that ends a real window. It assumes that by-products never return, so that an uphill cycle can run, that a dose of Si or B limits itself, and that just one layer of a compound film can react in a cycle, and mixes freely. It also assumes that H and a co-reactant's own species don't crowd the precursor's, though in DFT's layers they do. Many windows rest on that, so a note gives rev-vdW-DF2's value with shared crowding where it differs. Each cycle has its own list of steps, whose choice can change a carbon-bearing precursor's growth hundreds of times, and decide whether there is any. A full layer can jam, since a step's products need their whole size in it, which can give a false lack of growth. Growth can be very sensitive to those sizes: making one residue 7% smaller cut one cycle's a hundredfold, and giving fragments that differ only in H their own sizes, in place of one, moved some onsets by over 200 K, in several functionals alike. Growth counts as the film's where it's near its composition, the precursor doesn't go on depositing with its residues, and no one foreign solid stays favoured, with over one atom a nm² of its foreign elements on the face, through all the doses (in unlimited growth, the precursor's) of the last cycle, or of most of the last ones where they swing. One usually is after some dose, so a real film may be impure. Growth doesn't count as self-limited where a longer dose of the precursor, or of a co-reactant with Al or Zn, was found to raise the deposit steeply, to several layers. All four functionals put every checked deposition from a halide, a carbonyl or RuO4 too far uphill, by about half of its enthalpy's mean size, so a lack of growth, or etching, may be false even where they agree. This model missed our pass mark against published processes (70% of each outcome right, and temperatures within 50 K, better than guessing their median and 75% in order). So did an earlier version, whose cases guided its changes. It ran at its own doses, on flat faces, and is fitted to no case, but wasn't built blind to any. Growth counted, self-limited or not, at any temperature that the paper tried, unless one foreign solid stayed favoured. The figures are rev-vdW-DF2's. Its new cases are too few for a pass. Of 6 processes that grew the metal, it grew it in 3, but all of those are just old cases with one more dose. In 6 that grew an oxide or a nitride, it grew no metal, but nothing else either. For 7 precursors, its temperatures of decomposition were a mean 219 K from the published ones (42% of the absolute temperature; +162 K with its sign), or 120 K (23%; +40 K) if their carbon can become graphite, against 85 K for guessing their median. Many of the published ones are only upper bounds, and one is disputed. On the old cases, which are no test of the changes, it grew the metal in 19 of the 24 that did (RPBE in 4, and rev-vdW-DF2 in 2 if every adsorbate crowds every other), and wrongly in 3 of the 11 that didn't. It was off by 78 K (16%; +58 K) in 18 lowest reported temperatures of growth, against 47 K for guessing, and by 267 K (50%; +255 K) in 8 of decomposition, or 126 K (24%; +37 K) with graphite, against 86 K. Temperatures outside 50 to 650 °C count as those ends, and without graphite 9 of the 15 precursors didn't decompose below 650 °C. Most of the processes that grew the metal burn the ligands of Ru, Rh or Ir, and none confirms the model's growth from a chloride, or of a silicide or an aluminide. The model also missed our pass mark on published processes for Co, Cu, Ni, Pt, W and four nitrides, with no silicide or aluminide among them. They were listed beforehand, but the model was then changed after runs on closely related cycles, and a few weren't calculated. In rev-vdW-DF2 it grew the metal in 13 of 15 that did (7 if every adsorbate crowds every other, and 4 in RPBE), though two of those were only a Cu precursor's own decomposition. The count stayed at 13 until more of nitrogen's steps were added, which made it 14, but that came after these results had been seen, so the gain is no test. It grew the metal in just 2 of 12 more that had been set aside as poorer tests. It grew a conducting nitride in 2 of 10 that did, and only from 450 °C. Of 28 that gave an oxide, another nitride or nothing, it wrongly grew the conductor in 11 (4 with that crowding), and nothing in 14. With O₂ or O₃ as the only co-reactant, all 12 processes of Co, Cu, Ni and W really gave oxides, but it gave the metal in 7. It was off by a mean 122 K (23% of the absolute temperature; +89 K with its sign) in 11 lowest reported temperatures of growth, most of all on the nitrides, against 79 K for guessing their median. In 11 temperatures of decomposition, many only bounds and none on Cu or Ni, it was off by 264 K (51%; +264 K), or 135 K (26%; +84 K) with graphite, against 66 K. Those figures count as 650 °C the 2 that didn't grow below that, and the 7 that didn't decompose (1 with graphite)."], "members": [{"member": "Mo(110)", "note": "No temperature can be given in r²SCAN+rVV10 and RPBE. The precursor's carbon has no sink in the model's main runs, so any that stays shuts the face, and limits the growth by assumption. A lack of deposition by the precursor alone, or a window's upper end, is therefore no sign that it's stable. In the other limit, if its carbon can also become graphite with no barrier, which may be too easy, the precursor alone first goes on depositing at 625 °C in rev-vdW-DF2. Only bare C atoms and chains become graphite, so any other fragments can jam the face, and delay that by over 100 K. Near or below the simulated amounts of O*, DFT's layers rebuild the face or react, so their saturation is unsure, and a real face may go on reacting.", "rev-vdW-DF2": 898.0, "optB88-vdW": 898.0}, {"member": "Mo(111)", "note": "As the precursor lands, a ligand already lets go of much of its hold on the metal, so its binding includes that, and its first barriers aren't those of the whole molecule. Whether a search finds such a form is partly chance, and can make similar precursors' binding differ by over 2 eV. The precursor's carbon has no sink in the model's main runs, so any that stays shuts the face, and limits the growth by assumption. A lack of deposition by the precursor alone, or a window's upper end, is therefore no sign that it's stable. In the other limit, if its carbon can also become graphite with no barrier, which may be too easy, the precursor alone first goes on depositing at 475 °C in rev-vdW-DF2. Only bare C atoms and chains become graphite, so any other fragments can jam the face, and delay that by over 100 K. In rev-vdW-DF2 at 175 to 500 and 650 °C the cycles leave over 1.5 units of adsorbed oxide on each nm². Its crowding is from DFT's layers, which from 5 or 6 units a nm² are two storeys of linked oxide, so a real face may go on oxidising. Those curves are unsure among O*, and any oxyhalides keep their footprints. Near or below the simulated amounts of O*, DFT's layers rebuild the face or react, so their saturation is unsure, and a real face may go on reacting.", "rev-vdW-DF2": 748.0, "r²SCAN+rVV10": 773.0, "optB88-vdW": 548.0, "RPBE": 623.0}, {"member": "Mo(321)", "note": "In the model all sites are alike, and each fragment and top has the best place that was found, so on this face every site can act as the step's edge, and the terraces have no paths of their own. As the precursor lands, a ligand already lets go of much of its hold on the metal, so its binding includes that, and its first barriers aren't those of the whole molecule. Whether a search finds such a form is partly chance, and can make similar precursors' binding differ by over 2 eV. The precursor's carbon has no sink in the model's main runs, so any that stays shuts the face, and limits the growth by assumption. A lack of deposition by the precursor alone, or a window's upper end, is therefore no sign that it's stable. In the other limit, if its carbon can also become graphite with no barrier, which may be too easy, the precursor alone first goes on depositing at 500 °C in rev-vdW-DF2. Only bare C atoms and chains become graphite, so any other fragments can jam the face, and delay that by over 100 K. Near or below the simulated amounts of C* and O*, DFT's layers rebuild the face or react, so their saturation is unsure, and a real face may go on reacting.", "rev-vdW-DF2": 773.0, "r²SCAN+rVV10": 823.0, "optB88-vdW": 773.0, "RPBE": 698.0}], "agreement": {"margin": 25.0, "all methods but RPBE": {"on_each_member's_sign": {"agree": 3, "disagree": 0}, "on_each_pair's_order": {"agree": 2, "disagree": 0, "too_close_to_tell": 1}}, "all methods": {"on_each_member's_sign": {"agree": 3, "disagree": 0}, "on_each_pair's_order": {"agree": 2, "disagree": 0, "too_close_to_tell": 1}}, "optB88-vdW against rev-vdW-DF2": {"on_each_member's_sign": {"agree": 3, "disagree": 0}, "on_each_pair's_order": {"agree": 2, "disagree": 0, "too_close_to_tell": 1}, "mean_difference": -66.7, "mean_absolute_difference_as_percent_of_the_mean_size": 8.3, "mean_absolute_difference_in_changes_between_members_as_percent_of_their_mean_size": 133.3}, "r²SCAN+rVV10 against rev-vdW-DF2": {"on_each_member's_sign": {"agree": 2, "disagree": 0}, "on_each_pair's_order": {"agree": 0, "disagree": 0, "too_close_to_tell": 1}, "mean_difference": 37.5, "mean_absolute_difference_as_percent_of_the_mean_size": 4.9, "mean_absolute_difference_in_changes_between_members_as_percent_of_their_mean_size": null}, "RPBE against rev-vdW-DF2": {"on_each_member's_sign": {"agree": 2, "disagree": 0}, "on_each_pair's_order": {"agree": 0, "disagree": 0, "too_close_to_tell": 1}, "mean_difference": -100.0, "mean_absolute_difference_as_percent_of_the_mean_size": 13.1, "mean_absolute_difference_in_changes_between_members_as_percent_of_their_mean_size": null}}}, {"quantity": "the width of the film's window of self-limited growth up to 400 °C, in K (25 for each temperature in it)", "methods_and_checks": ["Our own mean-field simulations of thermal ALD on one face of the film, every 25 °C from 50 to 650 °C, with rate constants from plane-wave DFT: rev-vdW-DF2's structures and vibrations, and each functional's single points. Doses are 10 Pa of the precursor for 2 s and 100 Pa of each co-reactant for 10 s. optB88-vdW is close kin to rev-vdW-DF2, and RPBE has no dispersion, which can give a molecule a false barrier to landing. The model has only the film's own surface and buries free carbon only where a quantity says so, so it can miss the decomposition that ends a real window. It assumes that by-products never return, so that an uphill cycle can run, that a dose of Si or B limits itself, and that just one layer of a compound film can react in a cycle, and mixes freely. It also assumes that H and a co-reactant's own species don't crowd the precursor's, though in DFT's layers they do. Many windows rest on that, so a note gives rev-vdW-DF2's value with shared crowding where it differs. Each cycle has its own list of steps, whose choice can change a carbon-bearing precursor's growth hundreds of times, and decide whether there is any. A full layer can jam, since a step's products need their whole size in it, which can give a false lack of growth. Growth can be very sensitive to those sizes: making one residue 7% smaller cut one cycle's a hundredfold, and giving fragments that differ only in H their own sizes, in place of one, moved some onsets by over 200 K, in several functionals alike. Growth counts as the film's where it's near its composition, the precursor doesn't go on depositing with its residues, and no one foreign solid stays favoured, with over one atom a nm² of its foreign elements on the face, through all the doses (in unlimited growth, the precursor's) of the last cycle, or of most of the last ones where they swing. One usually is after some dose, so a real film may be impure. Growth doesn't count as self-limited where a longer dose of the precursor, or of a co-reactant with Al or Zn, was found to raise the deposit steeply, to several layers. All four functionals put every checked deposition from a halide, a carbonyl or RuO4 too far uphill, by about half of its enthalpy's mean size, so a lack of growth, or etching, may be false even where they agree. This model missed our pass mark against published processes (70% of each outcome right, and temperatures within 50 K, better than guessing their median and 75% in order). So did an earlier version, whose cases guided its changes. It ran at its own doses, on flat faces, and is fitted to no case, but wasn't built blind to any. Growth counted, self-limited or not, at any temperature that the paper tried, unless one foreign solid stayed favoured. The figures are rev-vdW-DF2's. Its new cases are too few for a pass. Of 6 processes that grew the metal, it grew it in 3, but all of those are just old cases with one more dose. In 6 that grew an oxide or a nitride, it grew no metal, but nothing else either. For 7 precursors, its temperatures of decomposition were a mean 219 K from the published ones (42% of the absolute temperature; +162 K with its sign), or 120 K (23%; +40 K) if their carbon can become graphite, against 85 K for guessing their median. Many of the published ones are only upper bounds, and one is disputed. On the old cases, which are no test of the changes, it grew the metal in 19 of the 24 that did (RPBE in 4, and rev-vdW-DF2 in 2 if every adsorbate crowds every other), and wrongly in 3 of the 11 that didn't. It was off by 78 K (16%; +58 K) in 18 lowest reported temperatures of growth, against 47 K for guessing, and by 267 K (50%; +255 K) in 8 of decomposition, or 126 K (24%; +37 K) with graphite, against 86 K. Temperatures outside 50 to 650 °C count as those ends, and without graphite 9 of the 15 precursors didn't decompose below 650 °C. Most of the processes that grew the metal burn the ligands of Ru, Rh or Ir, and none confirms the model's growth from a chloride, or of a silicide or an aluminide. The model also missed our pass mark on published processes for Co, Cu, Ni, Pt, W and four nitrides, with no silicide or aluminide among them. They were listed beforehand, but the model was then changed after runs on closely related cycles, and a few weren't calculated. In rev-vdW-DF2 it grew the metal in 13 of 15 that did (7 if every adsorbate crowds every other, and 4 in RPBE), though two of those were only a Cu precursor's own decomposition. The count stayed at 13 until more of nitrogen's steps were added, which made it 14, but that came after these results had been seen, so the gain is no test. It grew the metal in just 2 of 12 more that had been set aside as poorer tests. It grew a conducting nitride in 2 of 10 that did, and only from 450 °C. Of 28 that gave an oxide, another nitride or nothing, it wrongly grew the conductor in 11 (4 with that crowding), and nothing in 14. With O₂ or O₃ as the only co-reactant, all 12 processes of Co, Cu, Ni and W really gave oxides, but it gave the metal in 7. It was off by a mean 122 K (23% of the absolute temperature; +89 K with its sign) in 11 lowest reported temperatures of growth, most of all on the nitrides, against 79 K for guessing their median. In 11 temperatures of decomposition, many only bounds and none on Cu or Ni, it was off by 264 K (51%; +264 K), or 135 K (26%; +84 K) with graphite, against 66 K. Those figures count as 650 °C the 2 that didn't grow below that, and the 7 that didn't decompose (1 with graphite)."], "members": [{"member": "Mo(110)", "note": "The precursor's carbon has no sink in the model's main runs, so any that stays shuts the face, and limits the growth by assumption. A lack of deposition by the precursor alone, or a window's upper end, is therefore no sign that it's stable. In the other limit, if its carbon can also become graphite with no barrier, which may be too easy, the precursor alone first goes on depositing at 625 °C in rev-vdW-DF2. Only bare C atoms and chains become graphite, so any other fragments can jam the face, and delay that by over 100 K. Near or below the simulated amounts of O*, DFT's layers rebuild the face or react, so their saturation is unsure, and a real face may go on reacting.", "rev-vdW-DF2": 0.0, "r²SCAN+rVV10": 0.0, "optB88-vdW": 0.0, "RPBE": 0.0}, {"member": "Mo(111)", "note": "With shared crowding, 0 K. At 400 °C rev-vdW-DF2 favours solid C after MoO2(acac)2, by 0.56 eV an atom; and C after O2, by 3.16 eV an atom. The model keeps such atoms on top, for another dose to remove, so a real film may be less pure, or that solid. As the precursor lands, a ligand already lets go of much of its hold on the metal, so its binding includes that, and its first barriers aren't those of the whole molecule. Whether a search finds such a form is partly chance, and can make similar precursors' binding differ by over 2 eV. The precursor's carbon has no sink in the model's main runs, so any that stays shuts the face, and limits the growth by assumption. A lack of deposition by the precursor alone, or a window's upper end, is therefore no sign that it's stable. In the other limit, if its carbon can also become graphite with no barrier, which may be too easy, the precursor alone first goes on depositing at 475 °C in rev-vdW-DF2. Only bare C atoms and chains become graphite, so any other fragments can jam the face, and delay that by over 100 K. MoO2 or MoO3 leaves as fast as its vapour pressure in the model allows at 650 °C in rev-vdW-DF2; 325 to 350 and 625 to 650 °C in RPBE. That rate is an upper bound, and the pressure can be several powers of ten off, so any etching, onset or end of growth there is unsure. At 400 °C in r²SCAN+rVV10 the cycles don't settle, but swing, and their mean is given. Such swings need the model's uniform layer, and may not be real. Up to 400 °C the film is etched as MoO3 in only some functionals (325 to 400 °C in RPBE), so that may be their error. At 325 °C that gas's vapour pressure is about 1e-17 Pa in rev-vdW-DF2, 1e-21 Pa in r²SCAN+rVV10, 1e-19 Pa in optB88-vdW and 1e-6 Pa in RPBE. In rev-vdW-DF2 at 175 to 500 and 650 °C the cycles leave over 1.5 units of adsorbed oxide on each nm². Its crowding is from DFT's layers, which from 5 or 6 units a nm² are two storeys of linked oxide, so a real face may go on oxidising. Those curves are unsure among O*, and any oxyhalides keep their footprints. Near or below the simulated amounts of O*, DFT's layers rebuild the face or react, so their saturation is unsure, and a real face may go on reacting.", "rev-vdW-DF2": 25.0, "r²SCAN+rVV10": 0.0, "optB88-vdW": 0.0, "RPBE": 0.0}, {"member": "Mo(321)", "note": "In the model all sites are alike, and each fragment and top has the best place that was found, so on this face every site can act as the step's edge, and the terraces have no paths of their own. As the precursor lands, a ligand already lets go of much of its hold on the metal, so its binding includes that, and its first barriers aren't those of the whole molecule. Whether a search finds such a form is partly chance, and can make similar precursors' binding differ by over 2 eV. The precursor's carbon has no sink in the model's main runs, so any that stays shuts the face, and limits the growth by assumption. A lack of deposition by the precursor alone, or a window's upper end, is therefore no sign that it's stable. In the other limit, if its carbon can also become graphite with no barrier, which may be too easy, the precursor alone first goes on depositing at 500 °C in rev-vdW-DF2. Only bare C atoms and chains become graphite, so any other fragments can jam the face, and delay that by over 100 K. Near or below the simulated amounts of C* and O*, DFT's layers rebuild the face or react, so their saturation is unsure, and a real face may go on reacting.", "rev-vdW-DF2": 0.0, "r²SCAN+rVV10": 0.0, "optB88-vdW": 0.0, "RPBE": 0.0}], "agreement": {"margin": 25.0, "all methods but RPBE": {"on_each_member's_sign": {"agree": 0, "disagree": 0, "too_close_to_tell": 3}, "on_each_pair's_order": {"agree": 0, "disagree": 0, "too_close_to_tell": 3}}, "all methods": {"on_each_member's_sign": {"agree": 0, "disagree": 0, "too_close_to_tell": 3}, "on_each_pair's_order": {"agree": 0, "disagree": 0, "too_close_to_tell": 3}}, "r²SCAN+rVV10 against rev-vdW-DF2": {"on_each_member's_sign": {"agree": 0, "disagree": 0, "too_close_to_tell": 3}, "on_each_pair's_order": {"agree": 0, "disagree": 0, "too_close_to_tell": 3}, "mean_difference": -8.33, "mean_absolute_difference_as_percent_of_the_mean_size": null, "mean_absolute_difference_in_changes_between_members_as_percent_of_their_mean_size": null}, "optB88-vdW against rev-vdW-DF2": {"on_each_member's_sign": {"agree": 0, "disagree": 0, "too_close_to_tell": 3}, "on_each_pair's_order": {"agree": 0, "disagree": 0, "too_close_to_tell": 3}, "mean_difference": -8.33, "mean_absolute_difference_as_percent_of_the_mean_size": null, "mean_absolute_difference_in_changes_between_members_as_percent_of_their_mean_size": null}, "RPBE against rev-vdW-DF2": {"on_each_member's_sign": {"agree": 0, "disagree": 0, "too_close_to_tell": 3}, "on_each_pair's_order": {"agree": 0, "disagree": 0, "too_close_to_tell": 3}, "mean_difference": -8.33, "mean_absolute_difference_as_percent_of_the_mean_size": null, "mean_absolute_difference_in_changes_between_members_as_percent_of_their_mean_size": null}}}]}